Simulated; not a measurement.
{"series": "Interstitials diffusing along the Σ5 (210) twin boundary of CoSi (B20)", "what_changes": "the moving element", "about": "These values are gathered from the members' own records, and the series may have further members that aren't given here. A pair of members is compared in the methods that have both. The methods disagree on it if two put it in opposite orders, each by more than any stated margin, and it's otherwise too close to tell if one is within that margin. Signs are counted likewise. A percentage is null where the mean size is within the margin. Agreement between methods doesn't show that they're right.", "quantities": [{"quantity": "migration barrier in the easiest direction, in eV", "methods_and_checks": ["Each migration barrier counts from the lowest state in its own cell, so a boundary that binds the mover can have a higher one than the crystal and still carry more. A migration barrier leaves out the cost of forming the defect. Antisites weren't sought beside a guest, while one of the host's own defects stands for any small group that was found with that atom less or more. Too few measurements could be compared to pass or fail our migration barriers in conducting compounds. The mean error of r²SCAN was 1.56 eV for 3 loosely measured activation energies of guests in films of TiN (205% of their size, with all of ours too high). Such measurements disagree widely, and a film may have open gaps between its grains."], "members": [{"member": "H as an interstitial"}, {"member": "C as an interstitial"}, {"member": "N as an interstitial"}, {"member": "O as an interstitial"}, {"member": "the Si interstitial"}, {"member": "the Co interstitial"}]}, {"quantity": "segregation energy of the lowest state, in eV (negative where it's bound)", "methods_and_checks": [{"for": ["H as an interstitial", "C as an interstitial", "N as an interstitial", "O as an interstitial"], "about": "Each migration barrier counts from the lowest state in its own cell, so a boundary that binds the mover can have a higher one than the crystal and still carry more. A migration barrier leaves out the cost of forming the defect. Antisites weren't sought beside a guest, while one of the host's own defects stands for any small group that was found with that atom less or more. Too few measurements could be compared to pass or fail our migration barriers in conducting compounds. The mean error of r²SCAN was 1.56 eV for 3 loosely measured activation energies of guests in films of TiN (205% of their size, with all of ours too high). Such measurements disagree widely, and a film may have open gaps between its grains."}, {"for": ["the Si interstitial", "the Co interstitial"], "about": "Each migration barrier counts from the lowest state in its own cell, so a boundary that binds the mover can have a higher one than the crystal and still carry more. A migration barrier leaves out the cost of forming the defect. Antisites weren't sought beside a guest, while one of the host's own defects stands for any small group that was found with that atom less or more. Too few measurements could be compared to pass or fail our migration barriers in conducting compounds. The mean error of r²SCAN was 1.56 eV for 3 loosely measured activation energies of guests in films of TiN (205% of their size, with all of ours too high). Such measurements disagree widely, and a film may have open gaps between its grains. The perfect crystal's energy, from which a segregation energy counts, is corrected to a cell of 432 sites, by r²SCAN's change there, in every method. "}], "members": [{"member": "H as an interstitial"}, {"member": "C as an interstitial"}, {"member": "N as an interstitial"}, {"member": "O as an interstitial"}, {"member": "the Si interstitial"}, {"member": "the Co interstitial"}]}, {"quantity": "migration barrier in the easiest direction less the perfect crystal's, in eV", "methods_and_checks": ["Each migration barrier counts from the lowest state in its own cell, so a boundary that binds the mover can have a higher one than the crystal and still carry more. A migration barrier leaves out the cost of forming the defect. Antisites weren't sought beside a guest, while one of the host's own defects stands for any small group that was found with that atom less or more. Too few measurements could be compared to pass or fail our migration barriers in conducting compounds. The mean error of r²SCAN was 1.56 eV for 3 loosely measured activation energies of guests in films of TiN (205% of their size, with all of ours too high). Such measurements disagree widely, and a film may have open gaps between its grains."], "members": [{"member": "H as an interstitial"}, {"member": "C as an interstitial"}, {"member": "N as an interstitial"}, {"member": "O as an interstitial"}, {"member": "the Si interstitial"}, {"member": "the Co interstitial"}]}, {"quantity": "activation energy of that mover's dilute flux in the easiest direction less the perfect crystal's, in eV (with the segregation energy counted)", "methods_and_checks": [{"for": ["H as an interstitial", "C as an interstitial", "N as an interstitial", "O as an interstitial"], "about": "Each migration barrier counts from the lowest state in its own cell, so a boundary that binds the mover can have a higher one than the crystal and still carry more. A migration barrier leaves out the cost of forming the defect. Antisites weren't sought beside a guest, while one of the host's own defects stands for any small group that was found with that atom less or more. Too few measurements could be compared to pass or fail our migration barriers in conducting compounds. The mean error of r²SCAN was 1.56 eV for 3 loosely measured activation energies of guests in films of TiN (205% of their size, with all of ours too high). Such measurements disagree widely, and a film may have open gaps between its grains."}, {"for": ["the Si interstitial", "the Co interstitial"], "about": "Each migration barrier counts from the lowest state in its own cell, so a boundary that binds the mover can have a higher one than the crystal and still carry more. A migration barrier leaves out the cost of forming the defect. Antisites weren't sought beside a guest, while one of the host's own defects stands for any small group that was found with that atom less or more. Too few measurements could be compared to pass or fail our migration barriers in conducting compounds. The mean error of r²SCAN was 1.56 eV for 3 loosely measured activation energies of guests in films of TiN (205% of their size, with all of ours too high). Such measurements disagree widely, and a film may have open gaps between its grains. The perfect crystal's energy, from which a segregation energy counts, is corrected to a cell of 432 sites, by r²SCAN's change there, in every method. "}], "members": [{"member": "H as an interstitial"}, {"member": "C as an interstitial"}, {"member": "N as an interstitial"}, {"member": "O as an interstitial"}, {"member": "the Si interstitial"}, {"member": "the Co interstitial"}]}]}